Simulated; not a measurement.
{"series": "Single impacts of Ar at 35 eV on Mo(110), with half a layer of O in threefold hollows (2×1), along the normal", "what_changes": "the aim", "about": "These values are gathered from the members' own records, and the series may have further members that aren't given here. A pair of members is compared in the methods that have both. The methods disagree on it if two put it in opposite orders, each by more than any stated margin, and it's otherwise too close to tell if one is within that margin. Signs are counted likewise. A percentage is null where the mean size is within the margin. Agreement between methods doesn't show that they're right.", "quantities": [{"quantity": "the share of its energy that the projectile takes away, in %", "methods_and_checks": ["Each value is from one trajectory of a neutral atom into a slab at rest, by Born–Oppenheimer dynamics in VASP in the functional that is named. It hasn't been checked against measurements. The periodic cells are small, which can change what leaves and the damage. Such cells were tested against much larger ones with Ar, on a learned potential. Where either cell lost an atom off its top, both lost as many in about 70%. The counts of broken bonds differed by 28% of their mean. Bonds are judged by distance."], "members": [{"member": "a point 0.1 Å from the highest Mo atom", "note": "In r²SCAN: The Ar is reflected, and keeps 10.70 eV (30.6% of its energy). Nothing else leaves within 399 fs. Once relaxed, atoms of the slab that have moved by over 1 Å: 1 O (it began 1.1 Å above the host's top). The furthest move is 2.53 Å. Bonds between its remaining atoms that are broken: 2 Mo–O. New ones: 2 Mo–O (2.05 to 2.06 Å).", "r²SCAN": 30.6}, {"member": "a point 0.1 Å from the highest atom, which is O", "note": "In r²SCAN: The Ar is reflected, and keeps 2.53 eV (7.2% of its energy). Nothing else leaves within 351 fs. Once relaxed, atoms of the slab that have moved by over 1 Å: 2 O (the deepest began 1.1 Å above the host's top). The furthest move is 3.16 Å. Bonds between its remaining atoms that are broken: 3 Mo–O and 1 Mo–Mo. New ones: 6 Mo–O (2.11 to 2.39 Å).", "r²SCAN": 7.2}, {"member": "a point 0.1 Å from the middle of the widest gap between the top atoms", "note": "In r²SCAN: The Ar is reflected, and keeps 4.68 eV (13.4% of its energy). Nothing else leaves within 383 fs. No bond is left broken or new.", "r²SCAN": 13.4}, {"member": "point 1 of an evenly scattered sequence", "note": "In r²SCAN: The Ar is reflected, and keeps 8.26 eV (23.6% of its energy). Nothing else leaves within 362 fs. No bond is left broken or new.", "r²SCAN": 23.6}]}, {"quantity": "the projectile's greatest depth beneath the host's highest atom, in Å", "methods_and_checks": ["Each value is from one trajectory of a neutral atom into a slab at rest, by Born–Oppenheimer dynamics in VASP in the functional that is named. It hasn't been checked against measurements."], "members": [{"member": "a point 0.1 Å from the highest Mo atom", "r²SCAN": -1.34}, {"member": "a point 0.1 Å from the highest atom, which is O", "r²SCAN": -1.35}, {"member": "a point 0.1 Å from the middle of the widest gap between the top atoms", "r²SCAN": 0.66}, {"member": "point 1 of an evenly scattered sequence", "r²SCAN": -0.68}]}, {"quantity": "the greatest kinetic energy of any of the slab's atoms, in eV", "methods_and_checks": ["Each value is from one trajectory of a neutral atom into a slab at rest, by Born–Oppenheimer dynamics in VASP in the functional that is named. It hasn't been checked against measurements."], "members": [{"member": "a point 0.1 Å from the highest Mo atom", "r²SCAN": 18.48}, {"member": "a point 0.1 Å from the highest atom, which is O", "r²SCAN": 21.45}, {"member": "a point 0.1 Å from the middle of the widest gap between the top atoms", "r²SCAN": 5.69}, {"member": "point 1 of an evenly scattered sequence", "r²SCAN": 10.86}]}, {"quantity": "the potential energy at the step with the greatest force on the projectile, in eV", "methods_and_checks": ["Single points in VASP on structures from one r²SCAN trajectory for each member, counted from the slab at rest and the projectile far away. All the methods share those structures, and what an impact leaves is partly chance, so their agreement doesn't make a jump between members a trend. No such energy has been checked against a measurement."], "members": [{"member": "a point 0.1 Å from the highest Mo atom", "r²SCAN": 24.15, "r²SCAN+rVV10": 23.93, "PBEsol": 22.97, "RPBE": 24.77}, {"member": "a point 0.1 Å from the highest atom, which is O", "r²SCAN": 16.58, "r²SCAN+rVV10": 16.35, "PBEsol": 15.51, "RPBE": 17.13}, {"member": "a point 0.1 Å from the middle of the widest gap between the top atoms", "r²SCAN": 18.69, "r²SCAN+rVV10": 18.44, "PBEsol": 17.03, "RPBE": 19.59}, {"member": "point 1 of an evenly scattered sequence", "r²SCAN": 18.83, "r²SCAN+rVV10": 18.61, "PBEsol": 17.73, "RPBE": 19.51}], "agreement": {"margin": 0.2, "all methods": {"on_each_member's_sign": {"agree": 4, "disagree": 0}, "on_each_pair's_order": {"agree": 5, "disagree": 0, "too_close_to_tell": 1}}, "r²SCAN+rVV10 against r²SCAN": {"on_each_member's_sign": {"agree": 4, "disagree": 0}, "on_each_pair's_order": {"agree": 5, "disagree": 0, "too_close_to_tell": 1}, "mean_difference": -0.23, "mean_absolute_difference_as_percent_of_the_mean_size": 1.2, "mean_absolute_difference_in_changes_between_members_as_percent_of_their_mean_size": 0.4}, "PBEsol against r²SCAN": {"on_each_member's_sign": {"agree": 4, "disagree": 0}, "on_each_pair's_order": {"agree": 5, "disagree": 0, "too_close_to_tell": 1}, "mean_difference": -1.25, "mean_absolute_difference_as_percent_of_the_mean_size": 6.4, "mean_absolute_difference_in_changes_between_members_as_percent_of_their_mean_size": 8.1}, "RPBE against r²SCAN": {"on_each_member's_sign": {"agree": 4, "disagree": 0}, "on_each_pair's_order": {"agree": 5, "disagree": 0, "too_close_to_tell": 1}, "mean_difference": 0.688, "mean_absolute_difference_as_percent_of_the_mean_size": 3.5, "mean_absolute_difference_in_changes_between_members_as_percent_of_their_mean_size": 4.9}}}, {"quantity": "the lasting energy of the relaxed slab and of all that left it, in eV", "methods_and_checks": ["Single points in VASP on structures from one r²SCAN trajectory for each member, counted from the slab at rest and the projectile far away. All the methods share those structures, and what an impact leaves is partly chance, so their agreement doesn't make a jump between members a trend. No such energy has been checked against a measurement. The periodic cells are small, which can change what leaves and the damage. Such cells were tested against much larger ones with Ar, on a learned potential. Where either cell lost an atom off its top, both lost as many in about 70%. The counts of broken bonds differed by 28% of their mean. Bonds are judged by distance."], "members": [{"member": "a point 0.1 Å from the highest Mo atom", "note": "One k-point couples the damage to its periodic images, so each method's value includes +0.17 eV, by which a shifted 2×2 mesh changes r²SCAN's on the same structures.", "r²SCAN": 0.43, "r²SCAN+rVV10": 0.43, "PBEsol": 0.35, "RPBE": 0.36}, {"member": "a point 0.1 Å from the highest atom, which is O", "note": "One k-point couples the damage to its periodic images, so each method's value includes +0.09 eV, by which a shifted 2×2 mesh changes r²SCAN's on the same structures.", "r²SCAN": 3.15, "r²SCAN+rVV10": 3.16, "PBEsol": 3.2, "RPBE": 3.19}, {"member": "a point 0.1 Å from the middle of the widest gap between the top atoms", "note": "No bond is left broken or new."}, {"member": "point 1 of an evenly scattered sequence", "note": "No bond is left broken or new."}], "agreement": {"margin": 0.3, "all methods": {"on_each_member's_sign": {"agree": 2, "disagree": 0}, "on_each_pair's_order": {"agree": 1, "disagree": 0}}, "r²SCAN+rVV10 against r²SCAN": {"on_each_member's_sign": {"agree": 2, "disagree": 0}, "on_each_pair's_order": {"agree": 1, "disagree": 0}, "mean_difference": 0.005, "mean_absolute_difference_as_percent_of_the_mean_size": 0.3, "mean_absolute_difference_in_changes_between_members_as_percent_of_their_mean_size": 0.4}, "PBEsol against r²SCAN": {"on_each_member's_sign": {"agree": 2, "disagree": 0}, "on_each_pair's_order": {"agree": 1, "disagree": 0}, "mean_difference": -0.015, "mean_absolute_difference_as_percent_of_the_mean_size": 3.6, "mean_absolute_difference_in_changes_between_members_as_percent_of_their_mean_size": 4.8}, "RPBE against r²SCAN": {"on_each_member's_sign": {"agree": 2, "disagree": 0}, "on_each_pair's_order": {"agree": 1, "disagree": 0}, "mean_difference": -0.015, "mean_absolute_difference_as_percent_of_the_mean_size": 3.1, "mean_absolute_difference_in_changes_between_members_as_percent_of_their_mean_size": 4.0}}}]}